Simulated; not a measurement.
{"series": "Defects on a site of P in zinc-blende InP, at the charge -1", "what_changes": "the guest", "about": "These values are gathered from the members' own records, and the series may have further members that aren't given here. A pair of members is compared in the methods that have both. The methods disagree on it if two put it in opposite orders, each by more than any stated margin, and it's otherwise too close to tell if one is within that margin. Signs are counted likewise. A percentage is null where the mean size is within the margin. Agreement between methods doesn't show that they're right.", "quantities": [{"quantity": "the relaxation volume with the Fermi level tied to the valence band's edge, in Å³", "methods_and_checks": ["Plane-wave PAW DFT, from supercells' stresses, with each method on its own lattice. Against measurements, and as a share of their mean size, HSE06 missed the volumes of 12 dopants in Si, Ge, GaAs and diamond by 20% on average, the pressure shifts of 16 levels in Si, Ge, GaAs and InP by 19%, and the traceless dipoles of 6 defects in Si and diamond by 26%, with every clear sign right. Most of those levels' shifts are largely the band's own. No other host was checked, and so no oxide or nitride."], "members": [{"member": "C on a site of P", "HSE06": -22.5, "DD-r²SCAN": -22.0, "r²SCAN": -22.3}, {"member": "Ga on a site of P", "HSE06": 10.4, "DD-r²SCAN": 9.4, "r²SCAN": 8.5}, {"member": "Ge on a site of P", "HSE06": 7.1, "DD-r²SCAN": 6.5, "r²SCAN": 6.5}, {"member": "In on a site of P", "HSE06": 19.8, "DD-r²SCAN": 19.1, "r²SCAN": 18.6}, {"member": "Si on a site of P", "HSE06": 4.7, "DD-r²SCAN": 4.5, "r²SCAN": 4.4}, {"member": "a vacancy of P", "HSE06": -24.5, "DD-r²SCAN": -24.9, "r²SCAN": -25.1}], "agreement": {"margin": 0.7, "all methods": {"on_each_member's_sign": {"agree": 6, "disagree": 0}, "on_each_pair's_order": {"agree": 15, "disagree": 0}}, "DD-r²SCAN against HSE06": {"on_each_member's_sign": {"agree": 6, "disagree": 0}, "on_each_pair's_order": {"agree": 15, "disagree": 0}, "mean_difference": -0.4, "mean_absolute_difference_as_percent_of_the_mean_size": 3.8, "mean_absolute_difference_in_changes_between_members_as_percent_of_their_mean_size": 2.9}, "r²SCAN against HSE06": {"on_each_member's_sign": {"agree": 6, "disagree": 0}, "on_each_pair's_order": {"agree": 15, "disagree": 0}, "mean_difference": -0.733, "mean_absolute_difference_as_percent_of_the_mean_size": 5.4, "mean_absolute_difference_in_changes_between_members_as_percent_of_their_mean_size": 4.1}}}]}